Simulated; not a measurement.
{"property": "local vibrational modes of a defect", "host": "wurtzite GaN", "formula": "GaN", "defect": "B on a site of Ga paired with Mn on a site of Ga", "symbol": "B_Ga–Mn_Ga", "charge": "0", "space_group_of_the_host": "P6_3mc", "series": ["Local modes of B on a site of Ga paired with another defect, in wurtzite GaN", "Local modes of B_Ga–Mn_Ga in wurtzite GaN, by charge", "Local modes of B_Ga–Mn_Ga(0) across hosts"], "method": "Every value is calculated by DFT, and not measured, in the plane-wave PAW program VASP 6.6.1, and is in the meta-GGA r²SCAN unless it's under another method's name. The cell has 72 sites, on the lattice of r²SCAN in our DFT code, with one mean-value k-point, a cutoff of 500 eV and the PAW files B_GW, Ga_d_GW, Mn_pv and N_GW_new. Each run began with a rough one in PBEsol. The form and spin that it starts from were the lowest at this charge in HSE06, in a search of many sites, shapes and spins in our DFT code, on an earlier build, in which this charge is stable for some Fermi levels. That leaves out states whose carrier spreads into the host's bands. Such a search misses a lower form in about 4% of cases. r²SCAN relaxed that start, and moved the light atom (B#1) by ±0.02 Å along three axes. The other force constants began as the perfect supercell's in r²SCAN, with guessed springs for new bonds. Those that a local mode needs were then calculated, by further moves along it, until at least 95% of it lay along calculated moves. That analysis is by our own code. To compare methods, the screened hybrid HSE06 and the GGAs PBEsol and RPBE were each set to relax the defect in that cell, and to move it there along the highest of those modes, up to three (only the highest of a degenerate set), allowing for a small change in their shape. All keep that one lattice. Each method's own would change its values. There is no dispersion term, spin–orbit coupling, temperature or zero-point expansion of the lattice.", "lab_check": "For modes of heavier atoms, r²SCAN passed a check against 45 measured lines in semiconductors, with none in an oxide. It found no mode for one. Its harmonic values of the rest were 2.0% off on average and 9% at worst, and its changes between defects in one host were 8% off, with the right sign in 269 of the 270 that were over 3%. HSE06 was about 2% off, and PBEsol and RPBE 3 to 4% too low. Over both H and heavier atoms, 45 isotope shifts were 4.6% off. Most of the measured lines were read in abstracts, reviews and tables, and no mode in a gap of the host's bands was among them.", "known_error": "In 95 defects in oxides, nitrides and other crystals with wide gaps, a cell of about twice this size changed local modes by 0.5% on average and 2.6% at most, but for one that relaxed otherwise. A 2×2×2 k-mesh changed those of about 120 defects by 0.2% on average and 3% at most. Harder PAW files at 950 eV changed 115 defects' modes by 0.5% on average and 7% at most. Moving every atom changed three defects' by at most 0.2%. A mode near a band's edge can count as local in one cell and not in another, and one can be missed if it's weakly localised, above all in a gap, or if it lies mostly on a displaced neighbour. Under 1,000 cm⁻¹ HSE06's values, which come from its forces, are now and then rough. ", "definitions": "A local mode here lies outside the perfect crystal's phonon bands (over 1% above their top, or in a gap and 2.5% clear of them), and has at least 30% of its kinetic energy on the light atoms and their neighbours. The defect's other atoms may have modes of their own, which are given apart, and only where they were calculated and lie over 2% above the bands. The point group is that of the atoms within about 3 Å of the defect, to 0.05 Å. Modes that it makes degenerate are given as one, at their mean, since the cell's shape and its k-points can split them, and can lower the point group too. Wavenumbers are harmonic unless they're called anharmonic, and are for each element's commonest isotope. Whether a mode shows in infrared absorption or Raman scattering isn't calculated. A light atom's force constants and own wavenumbers are with every other atom held, along its three principal axes, and aren't lines of a spectrum. Its quartiles are those of the wavenumbers among which its kinetic energy along that axis is shared once all atoms move. Inside the host's bands these are rough, since they rest mostly on the perfect crystal's force constants, and are no sharp lines. A small v is a vacancy.", "structure_in_r²SCAN": {"shape": "One B lies on a 4-fold site of Ga, with 4 N at 1.62 to 1.68 Å. One Mn lies on a 4-fold site of Ga, with 4 N at 1.97 to 2.01 Å. Those two atoms are 3.15 Å apart.", "point_group": "C1", "atoms_Å": {"B#1": "0.000 0.000 0.000", "N#2": "0.012 1.536 -0.521", "N#3": "-1.351 -0.780 -0.550", "N#4": "1.367 -0.774 -0.555", "N#5": "0.007 0.016 1.681", "Mn#6": "1.525 2.753 -0.026", "N#7": "0.014 0.029 -3.275", "N#8": "3.200 1.871 -0.692", "N#9": "1.558 2.814 1.941", "N#10": "1.635 4.646 -0.616"}, "largest_force_left_eV/Å": 0.006}, "electrons_in_r²SCAN": {"net_spin_μB": 4, "moments_in_the_atoms'_spheres_μB": {"Mn#6": 3.65}, "least_gap_within_one_spin_at_the_k_point_eV": 0.53, "energies_of_other_net_spins_above_it_unrelaxed_eV": {"2 μB": 1.07, "6 μB": 1.85}}, "top_of_the_host's_phonon_bands_in_r²SCAN": "742 cm⁻¹, from the force constants of a perfect cell of 156 sites. Those lack the long-range field of the longest longitudinal optical waves, which may lie higher, or in a gap. Without that field a gap among the optical bands can also close, and a mode in it then isn't listed.", "local_modes": [{"r²SCAN_wavenumber_cm⁻¹": 777, "degeneracy": 1, "lies": "5% above the host's phonon bands, but so near them that the longest longitudinal optical waves, which the cell lacks, may reach it", "shares_of_its_kinetic_energy": {"B#1": 0.45, "N#5": 0.1, "N#4": 0.09, "N#3": 0.09, "N#2": 0.05}, "moves_for_a_longest_of_1": {"B#1": "-0.03 -0.96 0.29", "N#2": "-0.02 0.28 -0.11", "N#3": "-0.18 0.27 -0.20", "N#4": "0.20 0.27 -0.19", "N#5": "0.01 0.40 0.11", "N#7": "0.01 0.14 0.01", "N#8": "-0.04 0.07 0.00", "N#9": "0.00 0.05 -0.08", "N#10": "-0.06 -0.12 0.02"}, "changes_of_bonds_with_those_moves": {"B#1–N#2": 1.3, "B#1–N#3": -0.3, "B#1–N#4": -0.22, "B#1–N#5": -0.17}, "direction_of_B#1's_move": "73° from the c axis", "isotopes_in_r²SCAN": [{"change": "¹⁰B in place of ¹¹B at B#1", "wavenumber_cm⁻¹": 796, "shift_cm⁻¹": 18.5}], "by_method_cm⁻¹": {"r²SCAN": 777, "HSE06": 796, "PBEsol": 767, "RPBE": 779}, "methods'_range_as_%_of_their_mean": 3.7}, {"r²SCAN_wavenumber_cm⁻¹": 755, "degeneracy": 1, "lies": "2% above the host's phonon bands, but so near them that the longest longitudinal optical waves, which the cell lacks, may reach it", "shares_of_its_kinetic_energy": {"B#1": 0.36, "N#5": 0.16, "N#3": 0.08, "N#2": 0.08}, "moves_for_a_longest_of_1": {"B#1": "-0.97 0.12 0.23", "N#2": "0.38 0.03 -0.15", "N#3": "0.26 -0.21 -0.27", "N#4": "0.12 0.10 0.03", "N#5": "0.59 -0.08 0.05", "N#7": "0.18 -0.03 0.09", "N#8": "-0.04 -0.16 0.02", "N#9": "0.05 -0.04 -0.07"}, "changes_of_bonds_with_those_moves": {"B#1–N#3": -0.68, "B#1–N#4": 0.97, "B#1–N#5": -0.18}, "direction_of_B#1's_move": "77° from the c axis", "isotopes_in_r²SCAN": [{"change": "¹⁰B in place of ¹¹B at B#1", "wavenumber_cm⁻¹": 769, "shift_cm⁻¹": 14.4}], "by_method_cm⁻¹": {"r²SCAN": 755, "HSE06": 770, "PBEsol": 740, "RPBE": 751}, "methods'_range_as_%_of_their_mean": 3.9}, {"r²SCAN_wavenumber_cm⁻¹": 752, "degeneracy": 1, "lies": "1% above the host's phonon bands, but so near them that the longest longitudinal optical waves, which the cell lacks, may reach it", "shares_of_its_kinetic_energy": {"B#1": 0.33, "N#4": 0.14, "N#3": 0.09, "N#2": 0.09, "N#7": 0.08, "N#9": 0.02}, "moves_for_a_longest_of_1": {"B#1": "-0.30 -0.28 -0.91", "N#2": "0.11 0.23 0.38", "N#3": "-0.14 0.00 0.44", "N#4": "0.29 0.08 0.51", "N#5": "0.16 0.12 -0.03", "N#7": "0.06 0.09 -0.44", "N#9": "-0.12 -0.20 0.03"}, "changes_of_bonds_with_those_moves": {"B#1–N#3": -0.71, "B#1–N#4": -0.16, "B#1–N#5": 0.89}, "direction_of_B#1's_move": "24° from the c axis", "isotopes_in_r²SCAN": [{"change": "¹⁰B in place of ¹¹B at B#1", "wavenumber_cm⁻¹": 765, "shift_cm⁻¹": 13.0}], "by_method_cm⁻¹": {"r²SCAN": 752, "HSE06": 765, "PBEsol": 735, "RPBE": 745}, "methods'_range_as_%_of_their_mean": 4.0}, {"r²SCAN_wavenumber_cm⁻¹": 511, "degeneracy": 1, "lies": "in the gap between the host's phonon bands, from 342 to 538 cm⁻¹", "motion": "It's mostly a motion of other atoms, with under a tenth of its kinetic energy on B#1.", "shares_of_its_kinetic_energy": {"N#10": 0.17, "N#3": 0.15, "N#2": 0.14, "N#8": 0.12, "N#9": 0.12, "N#5": 0.04, "N#4": 0.04, "B#1": 0.03, "Mn#6": 0.02}, "moves_for_a_longest_of_1": {"B#1": "0.36 -0.27 0.23", "N#2": "-0.79 -0.22 -0.39", "N#3": "0.49 -0.67 0.45", "N#4": "0.39 0.12 0.28", "N#5": "0.42 0.09 0.28", "Mn#6": "0.13 -0.09 0.08", "N#7": "0.00 -0.07 0.02", "N#8": "-0.74 0.47 0.01", "N#9": "-0.47 0.34 -0.60", "N#10": "-0.31 0.78 -0.55"}, "changes_of_bonds_with_those_moves": {"B#1–N#2": 0.24, "B#1–N#4": -0.17}, "isotopes_in_r²SCAN": [{"change": "¹⁰B in place of ¹¹B at B#1", "wavenumber_cm⁻¹": 512, "shift_cm⁻¹": 0.7}]}, {"r²SCAN_wavenumber_cm⁻¹": 502, "degeneracy": 1, "lies": "in the gap between the host's phonon bands, from 342 to 538 cm⁻¹", "motion": "It's mostly a motion of other atoms, with under a tenth of its kinetic energy on B#1.", "shares_of_its_kinetic_energy": {"N#10": 0.34, "N#3": 0.13, "N#5": 0.08, "N#2": 0.08, "N#4": 0.07, "Mn#6": 0.03}, "moves_for_a_longest_of_1": {"B#1": "0.14 0.16 0.07", "N#2": "-0.30 -0.22 -0.29", "N#3": "0.37 -0.26 0.41", "N#4": "0.44 0.08 0.14", "N#5": "0.23 0.27 0.34", "Mn#6": "0.03 0.14 -0.04", "N#8": "0.14 0.06 0.01", "N#9": "0.04 0.14 0.11", "N#10": "0.27 -0.77 0.58"}, "changes_of_bonds_with_those_moves": {"B#1–N#2": -0.25, "B#1–N#3": -0.11, "B#1–N#4": 0.25, "B#1–N#5": 0.27}, "isotopes_in_r²SCAN": [{"change": "¹⁵N in place of ¹⁴N at N#10", "wavenumber_cm⁻¹": 495, "shift_cm⁻¹": -7.7}]}, {"r²SCAN_wavenumber_cm⁻¹": 465, "degeneracy": 1, "lies": "in the gap between the host's phonon bands, from 342 to 538 cm⁻¹", "shares_of_its_kinetic_energy": {"B#1": 0.21, "N#2": 0.18, "N#3": 0.17, "N#4": 0.12, "N#5": 0.11, "Mn#6": 0.06}, "moves_for_a_longest_of_1": {"B#1": "0.48 0.87 -0.10", "N#2": "0.20 0.76 -0.22", "N#3": "0.43 0.66 -0.04", "N#4": "0.30 0.61 -0.06", "N#5": "0.26 0.57 -0.12", "Mn#6": "-0.14 -0.18 -0.02", "N#9": "-0.04 0.03 -0.05", "N#10": "-0.03 0.12 -0.10"}, "changes_of_bonds_with_those_moves": {"B#1–N#3": 0.11}, "direction_of_B#1's_move": "84° from the c axis", "isotopes_in_r²SCAN": [{"change": "¹⁰B in place of ¹¹B at B#1", "wavenumber_cm⁻¹": 469, "shift_cm⁻¹": 4.2}]}, {"r²SCAN_wavenumber_cm⁻¹": 463, "degeneracy": 1, "lies": "in the gap between the host's phonon bands, from 342 to 538 cm⁻¹", "shares_of_its_kinetic_energy": {"N#8": 0.17, "B#1": 0.14, "N#9": 0.13, "N#4": 0.11, "N#3": 0.08, "N#5": 0.07, "N#2": 0.06, "Mn#6": 0.04}, "moves_for_a_longest_of_1": {"B#1": "-0.72 0.44 0.54", "N#2": "-0.49 0.28 0.14", "N#3": "-0.50 0.28 0.37", "N#4": "-0.57 0.35 0.46", "N#5": "-0.39 0.31 0.44", "Mn#6": "0.11 -0.04 -0.19", "N#7": "-0.01 -0.05 0.04", "N#8": "-0.87 0.47 0.04", "N#9": "0.02 0.05 0.87", "N#10": "0.14 -0.08 -0.08"}, "changes_of_bonds_with_those_moves": {"B#1–N#4": 0.19, "B#1–N#5": -0.1}, "isotopes_in_r²SCAN": [{"change": "¹⁰B in place of ¹¹B at B#1", "wavenumber_cm⁻¹": 465, "shift_cm⁻¹": 2.7}]}, {"r²SCAN_wavenumber_cm⁻¹": 433, "degeneracy": 1, "lies": "in the gap between the host's phonon bands, from 342 to 538 cm⁻¹", "shares_of_its_kinetic_energy": {"N#2": 0.28, "B#1": 0.16, "N#5": 0.09, "N#8": 0.09, "N#3": 0.06, "N#9": 0.06, "N#4": 0.05}, "moves_for_a_longest_of_1": {"B#1": "-0.08 -0.04 -0.85", "N#2": "-0.12 -0.12 -0.99", "N#3": "-0.09 -0.13 -0.42", "N#4": "0.04 -0.07 -0.43", "N#5": "-0.04 0.03 -0.58", "Mn#6": "0.08 0.04 -0.05", "N#7": "0.01 -0.05 -0.13", "N#8": "-0.49 0.29 0.06", "N#9": "-0.03 0.07 0.44", "N#10": "0.09 -0.15 0.03"}, "changes_of_bonds_with_those_moves": {"B#1–N#5": 0.28}, "isotopes_in_r²SCAN": [{"change": "¹⁰B in place of ¹¹B at B#1", "wavenumber_cm⁻¹": 436, "shift_cm⁻¹": 3.0}, {"change": "¹⁵N in place of ¹⁴N at N#2", "wavenumber_cm⁻¹": 429, "shift_cm⁻¹": -4.3}]}, {"r²SCAN_wavenumber_cm⁻¹": 416, "degeneracy": 1, "lies": "in the gap between the host's phonon bands, from 342 to 538 cm⁻¹", "shares_of_its_kinetic_energy": {"N#2": 0.3, "N#9": 0.16, "B#1": 0.12, "N#8": 0.07, "N#4": 0.06, "N#3": 0.03, "Mn#6": 0.03, "N#5": 0.03}, "moves_for_a_longest_of_1": {"B#1": "-0.58 0.32 -0.21", "N#2": "-0.94 0.27 -0.23", "N#3": "-0.33 -0.04 -0.06", "N#4": "-0.34 0.25 -0.12", "N#5": "-0.20 0.18 -0.11", "Mn#6": "0.01 0.09 0.12", "N#8": "0.45 -0.17 -0.02", "N#9": "-0.01 0.06 -0.73", "N#10": "-0.06 -0.06 0.15"}, "changes_of_bonds_with_those_moves": {"B#1–N#4": 0.2}, "isotopes_in_r²SCAN": [{"change": "¹⁰B in place of ¹¹B at B#1", "wavenumber_cm⁻¹": 418, "shift_cm⁻¹": 2.0}]}], "light_atoms_in_r²SCAN": [{"atom": "B#1", "neighbours_Å": {"N#2": 1.622, "N#3": 1.655, "N#4": 1.667, "N#5": 1.681}, "principal_axes": [{"axis": "-0.10 -0.97 0.23", "force_constant_eV/Å²": 17.6, "own_wavenumber_cm⁻¹": 659, "quartiles_cm⁻¹": [460, 660, 780]}, {"axis": "-0.99 0.09 -0.07", "force_constant_eV/Å²": 15.5, "own_wavenumber_cm⁻¹": 619, "quartiles_cm⁻¹": [460, 610, 750]}, {"axis": "-0.05 0.24 0.97", "force_constant_eV/Å²": 14.7, "own_wavenumber_cm⁻¹": 603, "quartiles_cm⁻¹": [460, 550, 750]}]}], "bonds_by_method_Å": {"mean from B#1 to N#2, N#3, N#4 and N#5": {"r²SCAN": 1.656, "HSE06": 1.656, "PBEsol": 1.652, "RPBE": 1.644}}, "host_crystal": {"primitive_cell_Å": ["3.1839 0.0000 0.0000", "-1.5920 2.7574 0.0000", "0.0000 0.0000 5.1846"], "supercell_matrices": {"72 sites": [[-2, 1, 1], [2, -1, 1], [3, 3, 1]]}}, "run_times": ["r²SCAN relaxation, force constants and local modes, in VASP, in the small cell (72 atoms): 16,833 s on 16 vCPUs (AMD EPYC).", "HSE06 relaxation and displacements, in VASP, in the small cell (72 atoms): 10,312 s on 32 vCPUs (Intel Xeon).", "PBEsol relaxation and displacements, in VASP, in the small cell (72 atoms): 1,354 s on 16 vCPUs (AMD EPYC).", "RPBE relaxation and displacements, in VASP, in the small cell (72 atoms): 1,110 s on 16 vCPUs (AMD EPYC).", "r²SCAN single point at another spin, in VASP, in the small cell, 2 runs (72 atoms): 220 to 419 s each on 16 vCPUs (AMD EPYC)."]}